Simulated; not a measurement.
{"formula": "YNiIn6", "space_group": "P4/mmm", "property": "plasma frequency and Fermi velocity", "method": {"name": "r²SCAN", "program": "The DFT code and BoltzTraP2 26.3.1", "known_error": "In our tests on 28 metals, its plasma frequencies missed the measured ones by 13% in the median and were mostly too high, most of all in the magnets Fe and FeSn, at 1.7 and 2.6 times the measured."}, "notes": ["BoltzTraP2 interpolated the bands from 1771 irreducible k-points. The sums over the Fermi surface are at 300 K, without spin–orbit coupling. The plasma frequency is Drude's, unscreened. All electrons are taken to have one mean free path λ, which isn't calculated. Correlations that make electrons heavier are left out."], "structure": {"cell": {"a": 4.402, "c": 9.758}, "sites": [["Y", "1a", 0, 0, 0], ["Ni", "1b", 0, 0, 0.5], ["In", "2h", 0.5, 0.5, 0.1403], ["In", "4i", 0, 0.5, 0.3435]], "relaxed_in": "r²SCAN", "starting_structure": "a guess, made by putting other elements into a known structure and scaling its cell"}, "values": {"plasma_frequency_eV": 4.5, "rms_fermi_velocity_1e5_m_per_s": 7.23, "resistivity_times_mean_free_path_1e-16_ohm_m2": 19.9}, "ground_state": {"method": "r²SCAN", "program": "dft", "energy_above_hull_meV_per_atom": 134, "magnetic_order": "none"}, "notes_on_the_results": {"notes": ["On their own k-mesh, these sums have 0.35 states per eV and atom at the Fermi level.", "The resistivity times λ is 21.1 × 10⁻¹⁶ Ω m² in the ab plane and 17.8 along c, with a harmonic mean of 19.9."]}, "run_times": {"this_property": ["r²SCAN single point with band energies, 2 runs (8 atoms, 256 k-points): 16 s (bands at 50 k-points) and 18 s (bands at 126 k-points) on 4 vCPUs (AMD EPYC).", "r²SCAN single point with band energies, 7 runs (8 atoms, 256 k-points): from 12 s (bands at 276 k-points) to 40 s (bands at 1,771 k-points) on 16 vCPUs (AMD EPYC), summing to 2.1 min.", "BoltzTraP2, band interpolation and Boltzmann transport, 5 runs (8 atoms): from 7 s (6 bands, 50 irreducible k-points) to 31 s (7 bands, 1,771 irreducible k-points) on 4 vCPUs (AMD EPYC), summing to 80 s.", "Together these used 42 vCPU-minutes."]}}